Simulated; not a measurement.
{"title": "Ordered monolayers of R–OH (R = octadecyl) on bare monoclinic ZrO₂(001)", "method": "Plane-wave PAW DFT in VASP 6.6.1, at 0 K with no vibrations. rev-vdW-DF2 relaxed the structures, and r²SCAN+rVV10, optB88-vdW and BEEF-vdW are single points on those. The three vdW-DFs use VASP's recommended PAW datasets at 500 eV, and r²SCAN+rVV10 harder ones at 600 eV. The single points have real-space projectors, a dipole correction and on a metal a finer mesh of k-points than the relaxations. Smearing is Gaussian, of 0.15 eV on a metal and otherwise 0.03, and energies are extrapolated to none. At each density, rigid molecules with extended chains were packed from random starts, the learned potential PET-MAD-S with D3 relaxed and varied the best of those, and DFT relaxed the lowest few. The free molecule is the lowest of up to four conformers, with its chain extended. A second search on the potential began from the lowest arrangements of the heads and their protons that it had found with ethyl tails.", "known_errors": "This kind of calculation missed our marks against measured monolayers, each of which was compared at its measured density, or else at the one with the lowest energy per molecule. For 33 layers the change of work function was off by 0.5 to 0.6 eV (69 to 87%, by the functional), mostly too negative, which is about as poor as guessing one value. Only 8 of those were measured from a clean face, and there rev-vdW-DF2 was off by 0.4 eV (56%). The tilts of 22 were off by 23° (109%), mostly too large. The thicknesses of 13 were off by 18%, and the densities of 18 by 19%, both mostly too small. The energies are unchecked. A second, harder search of 55 random layers found a packing over 0.1 eV lower for 3 of them, by up to 0.3 eV (16%). It moved their changes of work function, which depend strongly on the packing, by about 0.14 eV (12%) on average, and by up to 1.6 eV. Finer k-points moved 16 layers' energies by at most 0.02 eV (0.3% on average). The layer is a perfect crystal with at most three molecules in its cell, on a flat face. So small a cell can space the heads unevenly, which overstates a layer's crowding. A real layer has disordered chains, domains and pinholes, and may rebuild the face, as thiolates do on Cu, Ag and Au by binding adatoms. The search started from the stated form of the head, with acidic protons free to move, so another form may be lower. No barrier to forming the layer, or to its falling apart, was calculated. The energies leave out the entropy that a gas loses on binding, and any solvent, so they don't by themselves say which density forms. ", "face": {"name": "bare monoclinic ZrO₂(001)", "made": "The slab was cut from the bulk crystal, with 4 trilayers, of which the lowest is held. Its back is bare and relaxed. It keeps the lattice constants of r²SCAN+rVV10, and was relaxed again in each layer's own cell.", "reference": "In some cells the clean face takes another form, which in rev-vdW-DF2 lowers its energy by 0.14 eV per nm², and changes its work function by +0.34 eV. The energies and changes of work function all count from that form, whose gain per area and vacuum level are from runs in one such cell."}, "molecule": {"formula": "C₁₈H₃₈O", "smiles": "OCCCCCCCCCCCCCCCCCC", "R": "octadecyl"}, "equation": "R–OH → RO* + H*", "notation": "* marks what is on the face, and a negative energy is downhill from the clean face and the gas. The H* is on one of the face's anions. A tilt is from the face's normal, and the thickness runs from the clean face's highest atom to each molecule's highest, both other than H, and is averaged over the cell's molecules. The change of work function is that of the vacuum level over the face, against that under the slab. It leaves out band bending.", "layers": [{"molecules_per_nm²": 3.73, "area_per_molecule_Å²": 26.8, "molecules_in_the_cell": 1, "k_points": "3×3", "energy_of_the_equation_per_molecule_eV": {"rev-vdW-DF2": -3.34, "r²SCAN+rVV10": -3.55, "optB88-vdW": -4.04, "BEEF-vdW": -2.52}, "energy_per_area_in_rev-vdW-DF2_eV_per_nm²": -12.4, "change_of_work_function_eV": {"rev-vdW-DF2": -1.67, "r²SCAN+rVV10": -1.67, "optB88-vdW": -1.68, "BEEF-vdW": -1.63}, "tilt_of_each_tail_degrees": [50], "thickness_Å": 15.4, "gauche_bonds_within_the_cell's_tails": 0, "each_molecule's_bonds_to_the_face_Å": ["O–Zr 2.15, O–Zr 2.18"], "packings_relaxed_with_the_potential": 205, "DFT's_other_packings_above_it_eV_per_molecule": [0.05, 0.06]}, {"molecules_per_nm²": 2.48, "area_per_molecule_Å²": 40.2, "molecules_in_the_cell": 2, "k_points": "2×3", "energy_of_the_equation_per_molecule_eV": {"rev-vdW-DF2": -3.33, "r²SCAN+rVV10": -3.52, "optB88-vdW": -4.01, "BEEF-vdW": -2.63}, "energy_per_area_in_rev-vdW-DF2_eV_per_nm²": -8.3, "change_of_work_function_eV": {"rev-vdW-DF2": -1.47, "r²SCAN+rVV10": -1.47, "optB88-vdW": -1.47, "BEEF-vdW": -1.43}, "tilt_of_each_tail_degrees": [64, 65], "thickness_Å": 11.2, "gauche_bonds_within_the_cell's_tails": 0, "each_molecule's_bonds_to_the_face_Å": ["O–Zr 2.17, O–Zr 2.19", "O–Zr 2.10, O–Zr 2.24"], "packings_relaxed_with_the_potential": 467, "DFT's_other_packings_above_it_eV_per_molecule": [0.02, 0.05]}], "between_the_densities": {"molecules_per_nm²_with_the_lowest_energy_per_molecule": {"rev-vdW-DF2": 3.73, "r²SCAN+rVV10": 3.73, "optB88-vdW": 3.73, "BEEF-vdW": 2.48}, "one_density_is_within_0.05_eV_of_the_lowest_in_every_method": true, "energy_of_each_added_molecule_eV": {"from 2.48 to 3.73 per nm²": {"rev-vdW-DF2": -3.4, "r²SCAN+rVV10": -3.6, "optB88-vdW": -4.1, "BEEF-vdW": -2.3}}, "note": "An added molecule's energy is a small difference between two layers, which magnifies their errors several times."}, "structure_of_one_layer": {"molecules_per_nm²": 3.73, "cell_Å": [[5.128, 0.0, 0.0], [0.0, 5.232, 0.0], [0.0, 0.0, 54.0]], "atoms_Å": ["O 4.07 3.73 1.00 held", "O 1.31 1.07 1.24 held", "Zr 2.83 5.00 1.90 held", "Zr 0.12 2.43 2.08 held", "O 1.55 3.73 2.69 held", "O 3.70 1.30 2.99 held", "O 3.98 3.99 3.59", "O 0.92 1.59 4.01", "Zr 2.53 2.81 4.50", "Zr 4.82 0.20 4.84", "O 1.28 4.19 5.32", "O 3.24 1.28 5.77", "O 3.68 3.84 6.18", "O 0.46 0.95 6.77", "Zr 2.14 4.98 7.13", "Zr 4.42 2.41 7.55", "O 0.91 3.59 7.99", "O 2.83 1.31 8.45", "O 3.27 3.98 8.77", "O 0.00 1.76 9.58", "Zr 1.78 2.78 9.89", "Zr 3.88 0.19 10.11", "O 0.60 4.47 10.71", "O 2.44 1.22 11.04", "O 3.10 3.80 11.29", "C 3.10 3.53 12.69", "C 4.39 2.83 13.14", "C 4.18 1.96 14.38", "C 5.44 1.21 14.80", "C 5.20 0.24 15.95", "C 6.46 -0.49 16.42", "C 6.20 -1.47 17.57", "C 7.46 -2.16 18.08", "C 7.20 -3.14 19.22", "C 8.47 -3.81 19.74", "C 8.22 -4.80 20.88", "C 9.50 -5.44 21.41", "C 9.26 -6.43 22.55", "C 10.55 -7.05 23.09", "C 10.32 -8.04 24.24", "C 11.61 -8.64 24.78", "C 11.39 -9.64 25.92", "C 12.70 -10.22 26.46", "H 2.24 2.87 12.92", "H 2.95 4.48 13.24", "H 4.72 2.19 12.30", "H 5.19 3.57 13.30", "H 3.37 1.24 14.17", "H 3.83 2.58 15.22", "H 5.85 0.66 13.93", "H 6.23 1.94 15.09", "H 4.44 -0.50 15.65", "H 4.76 0.79 16.81", "H 6.91 -1.03 15.57", "H 7.21 0.26 16.74", "H 5.71 -0.93 18.40", "H 5.46 -2.23 17.24", "H 8.19 -1.39 18.41", "H 7.95 -2.69 17.24", "H 6.49 -3.92 18.88", "H 6.70 -2.61 20.05", "H 8.98 -4.33 18.90", "H 9.18 -3.03 20.08", "H 7.53 -5.59 20.53", "H 7.70 -4.28 21.70", "H 10.02 -5.96 20.58", "H 10.19 -4.65 21.75", "H 8.73 -5.92 23.37", "H 8.58 -7.23 22.21", "H 11.23 -6.25 23.42", "H 11.08 -7.57 22.26", "H 9.78 -7.52 25.06", "H 9.64 -8.85 23.90", "H 12.15 -9.15 23.96", "H 12.28 -7.83 25.12", "H 10.85 -9.13 26.74", "H 10.73 -10.45 25.58", "H 13.26 -10.74 25.66", "H 12.52 -10.94 27.27", "H 13.35 -9.43 26.85", "H 1.26 5.17 10.99"]}, "run_times": ["rev-vdW-DF2 relaxation of a molecule in VASP, with the learned potential PET-MAD-S choosing the steps, 2 runs (57 atoms): 377 to 434 s each on 32 vCPUs (AMD EPYC).", "single points of a molecule in VASP, in rev-vdW-DF2, optB88-vdW, BEEF-vdW (57 atoms): 462 s on 32 vCPUs (AMD EPYC).", "single points of a molecule in VASP, in r²SCAN+rVV10 (57 atoms): 810 s on 32 vCPUs (AMD EPYC).", "search over packings with the learned potential PET-MAD-S and D3, 6 runs (33 to 81 atoms): 126 to 839 s each on 16 vCPUs (AMD EPYC, Intel Xeon).", "rev-vdW-DF2 relaxation in VASP, with the learned potential PET-MAD-S choosing the steps, 8 runs (72 to 186 atoms): 460 to 2,376 s each on 32 vCPUs (AMD EPYC, Intel Xeon).", "rev-vdW-DF2 relaxation in VASP, with the learned potential PET-MAD-S choosing the steps, 2 runs (24 atoms): 331 to 615 s each on 16 vCPUs (AMD EPYC, Intel Xeon).", "single points in VASP, in rev-vdW-DF2, optB88-vdW, BEEF-vdW, 3 runs (72 to 186 atoms): 257 to 1,708 s each on 32 vCPUs (AMD EPYC).", "single points in VASP, in r²SCAN+rVV10, 4 runs (24 to 186 atoms): 242 to 2,800 s each on 32 vCPUs (AMD EPYC, Intel Xeon).", "single points in VASP, in rev-vdW-DF2, with spin, 2 runs (81 to 186 atoms): 315 to 2,467 s each on 32 vCPUs (AMD EPYC).", "single points in VASP, in rev-vdW-DF2, optB88-vdW, BEEF-vdW (24 atoms): 437 s on 16 vCPUs (Intel Xeon).", "search over packings with the learned potential PET-MAD-S and D3, 6 runs (90 to 186 atoms): 559 to 2,608 s each on 32 vCPUs (AMD EPYC, Intel Xeon)."]}